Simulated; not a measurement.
{"property": "local vibrational modes of a defect", "host": "bixbyite In₂O₃", "formula": "In2O3", "defect": "N on a site of O paired with a vacancy of O", "symbol": "N_O–v_O", "charge": "+1", "space_group_of_the_host": "Ia-3", "series": ["Local modes of N on a site of O paired with another defect, in bixbyite In₂O₃", "Local modes of N_O–v_O in bixbyite In₂O₃, by charge", "Local modes of N_O–v_O(+1) across hosts"], "method": "Every value is calculated by DFT, and not measured, in the plane-wave PAW program VASP 6.6.1, and is in the meta-GGA r²SCAN unless it's under another method's name. The cell has 80 sites, on the lattice of r²SCAN in our DFT code, with one mean-value k-point, a cutoff of 500 eV and the PAW files In_d, N_GW_new and O_GW_new. Its charge has a uniform background, and its forces no correction for that. Each run began with a rough one in PBEsol, from neutral atoms, whose mismatch in charge can set off a BRMIX warning there. The form and spin that it starts from were the lowest at this charge in HSE06, in a search of many sites, shapes and spins in our DFT code, on an earlier build, in which this charge is stable for some Fermi levels. That leaves out states whose carrier spreads into the host's bands. Such a search misses a lower form in about 4% of cases. r²SCAN relaxed that start, and moved the light atom (N#1) by ±0.02 Å along three axes. The other force constants began as the perfect supercell's in r²SCAN, with guessed springs for new bonds. Those that a local mode needs were then calculated, by further moves along it, until at least 95% of it lay along calculated moves. That analysis is by our own code. To compare methods, the screened hybrid HSE06 and the GGAs PBEsol and RPBE were each set to relax the defect in that cell, and to move it there along the highest of those modes, up to three (only the highest of a degenerate set), allowing for a small change in their shape. All keep that one lattice. Each method's own would change its values. There is no dispersion term, spin–orbit coupling, temperature or zero-point expansion of the lattice.", "lab_check": "For modes of heavier atoms, r²SCAN passed a check against 45 measured lines in semiconductors, with none in an oxide. It found no mode for one. Its harmonic values of the rest were 2.0% off on average and 9% at worst, and its changes between defects in one host were 8% off, with the right sign in 269 of the 270 that were over 3%. HSE06 was about 2% off, and PBEsol and RPBE 3 to 4% too low. Over both H and heavier atoms, 45 isotope shifts were 4.6% off. Most of the measured lines were read in abstracts, reviews and tables, and no mode in a gap of the host's bands was among them.", "known_error": "In 95 defects in oxides, nitrides and other crystals with wide gaps, a cell of about twice this size changed local modes by 0.5% on average and 2.6% at most, but for one that relaxed otherwise. A 2×2×2 k-mesh changed those of about 120 defects by 0.2% on average and 3% at most. Harder PAW files at 950 eV changed 115 defects' modes by 0.5% on average and 7% at most. Moving every atom changed three defects' by at most 0.2%. A mode near a band's edge can count as local in one cell and not in another, and one can be missed if it's weakly localised, above all in a gap, or if it lies mostly on a displaced neighbour. Under 1,000 cm⁻¹ HSE06's values, which come from its forces, are now and then rough. ", "definitions": "A local mode here lies outside the perfect crystal's phonon bands (over 1% above their top, or in a gap and 2.5% clear of them), and has at least 30% of its kinetic energy on the light atoms and their neighbours. The defect's other atoms may have modes of their own, which are given apart, and only where they were calculated and lie over 2% above the bands. The point group is that of the atoms within about 3 Å of the defect, to 0.05 Å. Modes that it makes degenerate are given as one, at their mean, since the cell's shape and its k-points can split them, and can lower the point group too. Wavenumbers are harmonic unless they're called anharmonic, and are for each element's commonest isotope. Whether a mode shows in infrared absorption or Raman scattering isn't calculated. A light atom's force constants and own wavenumbers are with every other atom held, along its three principal axes, and aren't lines of a spectrum. Its quartiles are those of the wavenumbers among which its kinetic energy along that axis is shared once all atoms move. Inside the host's bands these are rough, since they rest mostly on the perfect crystal's force constants, and are no sharp lines. A small v is a vacancy.", "notes": ["The perfect host's force constants were calculated with the PAW file In_d_GW in place of In_d."], "structure_in_r²SCAN": {"shape": "One N lies on a 4-fold site of O, with 4 In at 2.10 to 2.22 Å. A 4-fold site of O is empty, 2.58 Å from the N.", "point_group": "C1", "atoms_Å": {"N#1": "0.000 0.000 0.000", "In#2": "0.890 1.438 -1.243", "In#3": "1.274 -0.873 1.436", "In#4": "-1.127 -1.119 -1.485", "In#5": "-1.140 1.363 1.335"}, "largest_force_left_eV/Å": 0.007}, "electrons_in_r²SCAN": {"net_spin_μB": 0, "least_gap_within_one_spin_at_the_k_point_eV": 1.9, "energies_of_other_net_spins_above_it_unrelaxed_eV": {"2 μB": 1.95}}, "top_of_the_host's_phonon_bands_in_r²SCAN": "628 cm⁻¹, from the force constants of a perfect cell of 160 sites. Those lack the long-range field of the longest longitudinal optical waves, which may lie higher, or in a gap. Without that field a gap among the optical bands can also close, and a mode in it then isn't listed.", "local_modes": [{"r²SCAN_wavenumber_cm⁻¹": 678, "degeneracy": 1, "lies": "8% above the host's phonon bands", "shares_of_its_kinetic_energy": {"N#1": 0.81}, "moves_for_a_longest_of_1": {"N#1": "-0.21 0.35 -0.91"}, "changes_of_bonds_with_those_moves": {"N#1–In#2": -0.73, "N#1–In#3": 0.94, "N#1–In#4": -0.57, "N#1–In#5": 0.23}, "direction_of_N#1's_move": "24° from a ⟨100⟩ direction", "isotopes_in_r²SCAN": [{"change": "¹⁵N in place of ¹⁴N at N#1", "wavenumber_cm⁻¹": 660, "shift_cm⁻¹": -17.9}], "by_method_cm⁻¹": {"r²SCAN": 678, "HSE06": 688, "PBEsol": 657, "RPBE": 674}, "methods'_range_as_%_of_their_mean": 4.5}], "light_atoms_in_r²SCAN": [{"atom": "N#1", "neighbours_Å": {"In#2": 2.099, "In#3": 2.109, "In#4": 2.175, "In#5": 2.223}, "principal_axes": [{"axis": "0.23 -0.33 0.92", "force_constant_eV/Å²": 21.3, "own_wavenumber_cm⁻¹": 644, "quartiles_cm⁻¹": [680, 680, 680]}, {"axis": "0.35 0.91 0.24", "force_constant_eV/Å²": 15.1, "own_wavenumber_cm⁻¹": 542, "quartiles_cm⁻¹": [520, 570, 600]}, {"axis": "0.91 -0.27 -0.32", "force_constant_eV/Å²": 10.2, "own_wavenumber_cm⁻¹": 444, "quartiles_cm⁻¹": [410, 460, 490]}]}], "bonds_by_method_Å": {"mean from N#1 to In#2, In#3 and In#4": {"r²SCAN": 2.127, "HSE06": 2.125, "PBEsol": 2.126, "RPBE": 2.122}}, "host_crystal": {"primitive_cell_Å": ["5.0785 5.0785 5.0785", "5.0785 -5.0785 -5.0785", "-5.0785 5.0785 -5.0785"], "supercell_matrices": {"80 sites": [[1, 0, 1], [0, 1, 1], [-1, -1, 0]]}}, "run_times": ["r²SCAN relaxation, force constants and local modes, in VASP, in the small cell (79 atoms): 1,369 s on 16 vCPUs (AMD EPYC).", "HSE06 relaxation and displacements, in VASP, in the small cell (79 atoms): 1,995 s on 32 vCPUs (AMD EPYC).", "PBEsol relaxation and displacements, in VASP, in the small cell (79 atoms): 562 s on 16 vCPUs (Intel Xeon).", "RPBE relaxation and displacements, in VASP, in the small cell (79 atoms): 585 s on 16 vCPUs (Intel Xeon).", "r²SCAN single point at another spin, in VASP, in the small cell (79 atoms): 309 s on 16 vCPUs (AMD EPYC)."]}